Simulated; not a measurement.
{"series": "Pairs of a vacancy of O with a defect on a site of O in bixbyite Y2O3, at the charge +1", "what_changes": "the partner", "about": "These values are gathered from the members' own records, and the series may have further members that aren't given here. A pair of members is compared in the methods that have both. The methods disagree on it if two put it in opposite orders, each by more than any stated margin, and it's otherwise too close to tell if one is within that margin. Signs are counted likewise. A percentage is null where the mean size is within the margin. Agreement between methods doesn't show that they're right.", "quantities": [{"quantity": "the relaxation volume with the Fermi level tied to the conduction band's edge, in Å³", "methods_and_checks": ["Plane-wave PAW DFT, from supercells' stresses, with each method on its own lattice. Against measurements, and as a share of their mean size, HSE06 missed the volumes of 12 dopants in Si, Ge, GaAs and diamond by 20% on average, the pressure shifts of 16 levels in Si, Ge, GaAs and InP by 19%, and the traceless dipoles of 6 defects in Si and diamond by 26%, with every clear sign right. Most of those levels' shifts are largely the band's own. No other host was checked, and so no oxide or nitride."], "members": [{"member": "N on a site of O", "HSE06": 9.0, "DD-r²SCAN": 8.8, "r²SCAN": 8.6}, {"member": "a vacancy of O", "HSE06": 6.4, "DD-r²SCAN": 6.4, "r²SCAN": 6.1}], "agreement": {"margin": 0.7, "all methods": {"on_each_member's_sign": {"agree": 2, "disagree": 0}, "on_each_pair's_order": {"agree": 1, "disagree": 0}}, "DD-r²SCAN against HSE06": {"on_each_member's_sign": {"agree": 2, "disagree": 0}, "on_each_pair's_order": {"agree": 1, "disagree": 0}, "mean_difference": -0.1, "mean_absolute_difference_as_percent_of_the_mean_size": 1.3, "mean_absolute_difference_in_changes_between_members_as_percent_of_their_mean_size": 7.7}, "r²SCAN against HSE06": {"on_each_member's_sign": {"agree": 2, "disagree": 0}, "on_each_pair's_order": {"agree": 1, "disagree": 0}, "mean_difference": -0.35, "mean_absolute_difference_as_percent_of_the_mean_size": 4.5, "mean_absolute_difference_in_changes_between_members_as_percent_of_their_mean_size": 3.8}}}]}